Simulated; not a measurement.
{"material": "Pm-3m CoGa(110) on P-1 Mg₂V₂O₇(001)", "family": "metals on semiconductors and insulators", "design": {"substrate": "Mg2V2O7", "film": "CoGa", "fit": 1}, "method": "One abrupt interface between two stoichiometric slabs in vacuum, at 0 K, with the film strained to the substrate. Indices are on the axes of each space group's standard setting. Each crystal was relaxed beforehand in r²SCAN+rVV10 in VASP. The learned potential PET-MAD ranked its faces and endings, and with D3 chose the arrangement, and but for magnetic metals and some other magnets set the film's thinning and inner displacements and each slab's far face, which DFT holds as they are. r²SCAN+rVV10 in our DFT code (PAW, 480 eV, dipole correction) relaxed up to 6 Å on each side of the interface, and the same atoms of each slab alone, for up to three pairs of endings. The values are those of the pair with the highest work of separation less the cost of its two cuts, which is the potential's less what the bare slabs gain in DFT. Band edges are those of the unstrained bulk crystals in HSE06, plus any spin–orbit shift from r²SCAN in VASP, lined up by the atoms' potentials in each slab's middle, and followed to the interface along any field there.", "check_against_measurements": {"summary": "The barriers were compared with published measurements on 249 pairs, whatever face was measured and with a pair's two barriers related by its measured gap, and were 0.45 eV off for electrons and 0.53 for holes (root mean square), with the largest misses on wide gaps. Their differences between two substrates under one metal beat predicting none, though for electrons only narrowly without the gaps of over 5 eV, but those between two metals on one substrate didn't: they were 0.44 eV off against 0.38, though 70% of those measured at 0.2 eV or more had the right sign. The works were compared with those of 62 pairs, mostly from liquid drops on ceramics or glass and then raised by 28% (the median by which the solid metals' calculated surface energies exceed their liquids' measured surface tensions), and were 0.76 J/m² too high on average, most of all on nitrides, SiC and diamond, and their differences were worse than predicting none (1.04 against 0.54 J/m²). The dipole is unchecked. Where two metals' barriers were calculated to differ by 0.65 eV or more, the measured difference was typically a third of that, so a ranking of metals is the calculation's, and may not hold in real contacts. The 25 electron barriers that were calculated at 0.6 eV or less, with 1.5 eV or more for holes, were 0.5 eV too low on average. About a fifth of the library was added after this comparison: most of its magnets, ordered alloys and semimetals, every crystal of over 24 atoms, and those with Pr, Nd or a noble gas. Eleven electron barriers with those metals, seven of them Cr's, were then 0.77 eV off, or 0.43 without Cr on BN, which was 2.2 eV too low. Three more were stopped unfinished.", "properties": {"electron barrier": {"bar": "missed, with an error in a change of substrate of 0.63 eV, against a bar of 0.40 and 1.31 for predicting no change", "least_change_taken_as_resolved": "0.65 eV"}, "hole barrier": {"bar": "missed, with an error in a change of substrate of 0.80 eV, against a bar of 0.40 and 1.71 for predicting no change", "least_change_taken_as_resolved": "0.8 eV"}}, "failed": {"a barrier's change between two metals on one substrate": "an error of 0.44 eV, against a bar of 0.40 and 0.38 for predicting no change", "work of separation": "an error in a change of 1.04 J/m², against a bar of 0.45 and 0.54 for predicting no change"}}, "known_limit": "Against measurements of liquid metals on crystals with a gap, this method's works of separation did worse than predicting no change. They are those of ideal, clean faces, and can be many times the measured ones, above all on diamond, SiC and nitrides.", "warnings": ["CoGa is taken to have no magnetic order, and so has no spin here, whether or not r²SCAN would give it a moment.", "Nothing tests how far the two crystals would react in time, or whether this interface could be grown. Other faces, endings or oxygen contents can give very different values."], "caution": "Some of these results are doubtful; see the notes after them.", "substrate": {"formula": "Mg2V2O7", "space_group": "P-1", "lattice_lengths_A": [4.923, 5.367, 10.513], "face": "(001)", "cells_in_the_ending": 1, "outer_planes_before_relaxing": "O₂, Mg at 0.4 Å, V at 0.9 Å, O₂ at 1.8 Å", "on_the_relaxed_bare_face": "each element's outermost atom lies at a depth of 0.0 Å for O, 0.6 Å for Mg and 1.0 Å for V", "hse06_gap_eV": 4.22, "r2scan_rvv10_gap_without_spin_orbit_coupling_eV": 3.02, "spin_orbit_coupling_included": false, "bare_ionisation_energy_eV": 8.21, "bare_electron_affinity_eV": 3.99}, "film": {"formula": "CoGa", "space_group": "Pm-3m", "lattice_lengths_A": [2.836, 2.836, 2.836], "face": "(110)", "cells_in_the_ending": 1, "outer_planes_before_relaxing": "CoGa, CoGa at 2.0 Å", "on_the_relaxed_bare_face": "each element's outermost atom lies at a depth of 0.0 Å for Ga and 0.3 Å for Co", "note": "The lattice lengths are the unstrained crystal's, and the bare levels the strained film's.", "bare_work_function_eV": 4.99}, "fit": "7 cells of CoGa(110) on 3 of Mg₂V₂O₇(001), with [1-1-2] along [110], in 78.4 Å² and 216 atoms; the film is strained by +1.7% and −3.1% in the plane and +0.7% along its normal", "values": {"electron_barrier_eV": 0.49, "hole_barrier_eV": 3.73, "work_of_separation_J_per_m2": 0.57, "shortest_distance_across_A": 1.98, "interface_dipole_eV": 0.51}, "standard_errors": {"electron_barrier_eV": 0.2, "hole_barrier_eV": 0.2, "interface_dipole_eV": 0.2}, "definitions": {"electron_barrier_eV": "The substrate's conduction edge less the Fermi level.", "hole_barrier_eV": "The Fermi level less the substrate's valence edge.", "work_of_separation_J_per_m2": "The energy to part the interface into two relaxed slabs, with the film still strained.", "shortest_distance_across_A": "The shortest distance between an atom of the substrate and one of the film.", "interface_dipole_eV": "How far joining raises the film's levels against the substrate's, from where a common vacuum level puts them.", "standard_errors": "Rough allowances for tied endings, a field in a slab, charge in r²SCAN's bands or a semimetal's gap on the k-mesh. They aren't statistical, and leave out the method's own error."}, "search": ["the learned potential PET-MAD, with D3's dispersion, relaxed 32 placings, and has a work of separation of 0.77 J/m² for this one", "Mg₂V₂O₇ ends, before relaxing and in one cell of its face, in O₂, Mg at 0.4 Å, V at 0.9 Å, O₂ at 1.8 Å", "CoGa ends, before relaxing and in one cell of its face, in CoGa, CoGa at 2.0 Å"], "other_endings": [], "bonding": "shortest distance across 1.98 Å (Co–O, the film's atom first); contacts within 1.17 times their covalent radii and 0.7 Å of both atoms' shortest: Co–O 3.8 per nm² at 1.98–2.14 Å, Ga–O 1.3 per nm² at 2.10 Å, Ga–Mg 2.6 per nm² at 2.86–2.95 Å, Co–Mg 2.6 per nm² at 2.90–3.10 Å", "structure": {"cell_A": [[4.139, 5.309, 0.0], [-10.63, 5.309, 0.0], [0.0, 0.0, 44.8]], "symbols": "O O Mg V O O O V Mg O O O O Mg V O O O V Mg O O O O Mg V O O O V Mg O O O O Mg V O O O V Mg O O O O Mg V O O O V Mg O O O O Mg V O O O V Mg O O O O Mg V O O O V Mg O O O O Mg V O O O V Mg O O O O Mg V O O O V Mg O O O O Mg V O O O V Mg O O O O Mg V O O O V Mg O O O O Mg V O O O V Mg O O Co Ga Co Ga Co Ga Co Ga Co Ga Co Ga Co Ga Co Ga Co Ga Co Ga Co Ga Co Ga Co Ga Co Ga Co Ga Co Ga Co Ga Co Ga Co Ga Co Ga Co Ga Co Ga Co Ga Co Ga Co Ga Co Ga Co Ga Co Ga Co Ga Co Ga Co Ga Co Ga Co Ga Co Ga Co Ga Co Ga Co Ga Co Ga Co Ga Co Ga Co Ga Co Ga", "substrate_atoms": 132, "positions_from_the_learned_potential_A": [[-3.07, 8.42, 6.55], [-4.74, 6.16, 6.82], [-5.82, 4.48, 7.13], [-4.16, 7.58, 7.5], [-5.43, 8.57, 8.09], [-6.97, 5.15, 8.5], [-3.47, 7.34, 9.17], [-2.5, 5.98, 9.82], [-4.97, 8.35, 10.31], [-1.12, 6.59, 10.6], [-8.37, 4.9, 10.75], [-5.66, 3.85, 11.58], [-3.8, 7.45, 11.84], [-4.86, 5.69, 12.05], [-2.44, 8.16, 12.61], [-1.39, 6.87, 13.3], [-7.08, 3.76, 13.88], [-9.46, 5.25, 14.06], [-5.62, 6.33, 14.86], [-8.28, 4.24, 15.37], [-4.83, 7.65, 15.54], [-2.13, 5.88, 15.79], [-9.61, 5.25, 16.63], [-6.9, 3.48, 16.88], [-3.45, 6.89, 17.05], [-6.12, 4.8, 17.56], [-2.28, 5.88, 18.36], [-4.66, 7.37, 18.53], [-6.21, 9.57, 19.11], [-5.16, 8.27, 19.81], [-1.95, 5.44, 20.37], [-3.81, 8.99, 20.59], [-1.18, 7.27, 20.82], [-3.36, 6.19, 21.83], [-5.69, 4.52, 21.81], [-2.65, 8.08, 21.97], [-9.18, 5.17, 22.66], [-3.97, 9.11, 23.27], [-4.86, 5.74, 24.06], [-2.04, 7.95, 24.66], [-3.42, 8.86, 24.95], [-1.0, 6.51, 25.52], [-7.26, 4.97, 25.88], [-4.56, 7.93, 25.8], [-8.0, 8.42, 6.55], [-9.66, 6.16, 6.82], [-6.6, 9.79, 7.13], [1.55, 2.27, 7.5], [0.28, 3.26, 8.09], [2.88, 5.15, 8.5], [-8.39, 7.34, 9.17], [-7.43, 5.98, 9.82], [0.74, 3.04, 10.31], [-6.04, 6.59, 10.6], [1.48, 4.9, 10.75], [-6.45, 9.16, 11.58], [-8.72, 7.45, 11.84], [-9.79, 5.69, 12.05], [-7.36, 8.16, 12.61], [-6.31, 6.87, 13.3], [2.77, 3.76, 13.88], [0.38, 5.25, 14.06], [0.09, 1.02, 14.86], [1.56, 4.24, 15.37], [0.87, 2.35, 15.54], [-7.05, 5.88, 15.79], [0.24, 5.25, 16.63], [-7.69, 8.79, 16.88], [-8.38, 6.89, 17.05], [3.73, 4.8, 17.56], [-7.2, 5.88, 18.36], [1.05, 2.06, 18.53], [-0.5, 4.26, 19.11], [0.55, 2.97, 19.81], [-6.87, 5.44, 20.37], [1.91, 3.67, 20.59], [-6.07, 7.28, 20.85], [-8.28, 6.23, 21.69], [-6.46, 9.89, 21.94], [-7.54, 8.1, 22.05], [0.59, 5.15, 22.65], [1.61, 3.78, 23.28], [-9.51, 6.0, 24.04], [-6.98, 7.87, 24.35], [2.44, 3.64, 24.86], [-5.97, 6.52, 25.42], [2.97, 5.12, 25.46], [1.4, 2.91, 26.02], [-2.29, 3.11, 6.55], [0.19, 6.16, 6.82], [-0.89, 4.48, 7.13], [-3.37, 2.27, 7.5], [-4.64, 3.26, 8.09], [-2.04, 5.15, 8.5], [-2.68, 2.03, 9.17], [2.42, 5.98, 9.82], [-4.19, 3.04, 10.31], [-0.33, 1.28, 10.6], [-3.45, 4.9, 10.75], [-0.74, 3.85, 11.58], [-3.01, 2.14, 11.84], [0.06, 5.69, 12.05], [-1.66, 2.86, 12.61], [-0.61, 1.56, 13.3], [-2.16, 3.76, 13.88], [-4.54, 5.25, 14.06], [-0.7, 6.33, 14.86], [-3.36, 4.24, 15.37], [-4.05, 2.35, 15.54], [2.79, 5.88, 15.79], [-4.69, 5.25, 16.63], [-1.98, 3.48, 16.88], [-2.67, 1.58, 17.05], [-1.19, 4.8, 17.56], [2.65, 5.88, 18.36], [-3.87, 2.06, 18.53], [-5.42, 4.26, 19.11], [-4.37, 2.97, 19.81], [2.97, 5.44, 20.37], [-3.02, 3.68, 20.59], [-0.37, 1.96, 20.83], [1.53, 6.21, 21.71], [-0.79, 4.54, 21.85], [-1.83, 2.75, 22.03], [-4.33, 5.06, 22.67], [-3.42, 3.59, 23.25], [0.11, 5.95, 24.0], [-1.24, 2.53, 24.21], [-2.6, 3.35, 24.83], [-0.05, 1.49, 25.37], [-2.17, 4.83, 25.47], [-3.48, 2.43, 26.0], [-0.28, 0.69, 37.95], [-7.49, 9.03, 38.25], [-6.14, 9.41, 36.02], [2.51, 5.62, 36.05], [-0.28, 0.69, 34.02], [-7.49, 9.03, 34.05], [-6.15, 9.41, 32.03], [2.5, 5.62, 32.02], [-0.29, 0.68, 30.08], [-7.52, 9.03, 29.98], [-6.15, 9.4, 28.12], [2.51, 5.59, 27.77], [-8.21, 6.76, 37.95], [-8.93, 4.48, 38.25], [-7.58, 4.86, 36.02], [-9.56, 6.38, 36.05], [-8.21, 6.76, 34.02], [-8.93, 4.48, 34.05], [-7.59, 4.87, 32.04], [-9.57, 6.37, 32.03], [-8.22, 6.75, 30.06], [-8.9, 4.47, 29.98], [-7.51, 4.88, 27.9], [-9.56, 6.32, 28.02], [1.16, 5.24, 37.95], [0.44, 2.96, 38.25], [1.79, 3.34, 36.02], [-0.2, 4.86, 36.05], [1.16, 5.24, 34.02], [0.44, 2.96, 34.05], [1.78, 3.34, 32.03], [-0.19, 4.86, 32.02], [1.16, 5.24, 30.0], [0.44, 2.96, 30.01], [1.69, 3.32, 27.94], [-0.24, 4.86, 27.92], [-4.25, 3.72, 37.95], [-0.83, 6.76, 38.25], [-3.62, 1.83, 36.02], [-5.6, 3.34, 36.05], [-4.25, 3.72, 34.02], [-0.83, 6.76, 34.05], [-3.61, 1.82, 32.04], [-5.6, 3.34, 32.03], [-4.24, 3.71, 30.07], [-0.78, 6.76, 30.0], [-3.55, 1.83, 27.87], [-5.57, 3.35, 27.94], [-1.55, 4.48, 37.95], [-2.26, 2.21, 38.25], [-0.91, 2.58, 36.02], [-2.9, 4.1, 36.05], [-1.55, 4.48, 34.02], [-2.27, 2.21, 34.05], [-0.92, 2.58, 32.04], [-2.89, 4.1, 32.04], [-1.54, 4.48, 30.07], [-2.29, 2.2, 30.0], [-0.93, 2.54, 28.13], [-2.89, 4.17, 27.94], [-2.81, 8.27, 37.95], [-3.53, 6.0, 38.25], [-2.18, 6.38, 36.02], [-4.16, 7.89, 36.05], [-2.81, 8.27, 34.02], [-3.53, 6.0, 34.05], [-2.17, 6.38, 32.05], [-4.16, 7.9, 32.04], [-2.81, 8.29, 30.05], [-3.52, 6.0, 30.07], [-2.17, 6.42, 28.17], [-4.16, 7.86, 27.84], [-5.51, 7.52, 37.95], [-6.23, 5.24, 38.25], [-4.88, 5.62, 36.02], [-6.86, 7.13, 36.05], [-5.51, 7.52, 34.02], [-6.23, 5.24, 34.05], [-4.88, 5.62, 32.05], [-6.86, 7.14, 32.03], [-5.5, 7.52, 30.08], [-6.25, 5.24, 30.03], [-4.86, 5.61, 28.18], [-6.86, 7.16, 28.05]], "relaxed_positions_A": [[-3.07, 8.42, 6.55], [-4.74, 6.16, 6.82], [-5.82, 4.48, 7.13], [-4.16, 7.58, 7.5], [-5.43, 8.57, 8.09], [-6.97, 5.15, 8.5], [-3.47, 7.34, 9.17], [-2.5, 5.98, 9.82], [-4.97, 8.35, 10.31], [-1.12, 6.59, 10.6], [-8.37, 4.9, 10.75], [-5.66, 3.85, 11.58], [-3.8, 7.45, 11.84], [-4.86, 5.69, 12.05], [-2.44, 8.16, 12.61], [-1.39, 6.87, 13.3], [-7.08, 3.76, 13.88], [-9.46, 5.25, 14.06], [-5.62, 6.33, 14.86], [-8.28, 4.24, 15.37], [-4.83, 7.65, 15.54], [-2.13, 5.88, 15.79], [-9.61, 5.25, 16.63], [-6.9, 3.48, 16.88], [-3.45, 6.89, 17.05], [-6.12, 4.8, 17.56], [-2.28, 5.88, 18.36], [-4.66, 7.37, 18.53], [-6.21, 9.57, 19.11], [-5.16, 8.27, 19.81], [-1.95, 5.44, 20.37], [-3.8, 8.97, 20.57], [-1.18, 7.27, 20.82], [-3.35, 6.18, 21.82], [-5.7, 4.52, 21.79], [-2.63, 8.08, 22.04], [-9.21, 5.21, 22.63], [-4.04, 9.14, 23.22], [-4.87, 5.74, 24.04], [-2.09, 7.93, 24.48], [-3.45, 8.86, 24.89], [-1.08, 6.53, 25.47], [-7.25, 4.94, 25.83], [-4.58, 7.94, 25.76], [-8.0, 8.42, 6.55], [-9.66, 6.16, 6.82], [-6.6, 9.79, 7.13], [1.55, 2.27, 7.5], [0.28, 3.26, 8.09], [2.88, 5.15, 8.5], [-8.39, 7.34, 9.17], [-7.43, 5.98, 9.82], [0.74, 3.04, 10.31], [-6.04, 6.59, 10.6], [1.48, 4.9, 10.75], [-6.45, 9.16, 11.58], [-8.72, 7.45, 11.84], [-9.79, 5.69, 12.05], [-7.36, 8.16, 12.61], [-6.31, 6.87, 13.3], [2.77, 3.76, 13.88], [0.38, 5.25, 14.06], [0.09, 1.02, 14.86], [1.56, 4.24, 15.37], [0.87, 2.35, 15.54], [-7.05, 5.88, 15.79], [0.24, 5.25, 16.63], [-7.69, 8.79, 16.88], [-8.38, 6.89, 17.05], [3.73, 4.8, 17.56], [-7.2, 5.88, 18.36], [1.05, 2.06, 18.53], [-0.5, 4.26, 19.11], [0.55, 2.97, 19.81], [-6.87, 5.44, 20.37], [1.91, 3.66, 20.58], [-6.07, 7.28, 20.85], [-8.29, 6.24, 21.64], [-6.49, 9.9, 21.9], [-7.53, 8.1, 22.08], [0.58, 5.16, 22.64], [1.6, 3.79, 23.26], [-9.54, 6.07, 23.99], [-6.99, 7.85, 24.25], [2.45, 3.64, 24.83], [-6.0, 6.53, 25.39], [3.01, 5.11, 25.4], [1.4, 2.95, 25.99], [-2.29, 3.11, 6.55], [0.19, 6.16, 6.82], [-0.89, 4.48, 7.13], [-3.37, 2.27, 7.5], [-4.64, 3.26, 8.09], [-2.04, 5.15, 8.5], [-2.68, 2.03, 9.17], [2.42, 5.98, 9.82], [-4.19, 3.04, 10.31], [-0.33, 1.28, 10.6], [-3.45, 4.9, 10.75], [-0.74, 3.85, 11.58], [-3.01, 2.14, 11.84], [0.06, 5.69, 12.05], [-1.66, 2.86, 12.61], [-0.61, 1.56, 13.3], [-2.16, 3.76, 13.88], [-4.54, 5.25, 14.06], [-0.7, 6.33, 14.86], [-3.36, 4.24, 15.37], [-4.05, 2.35, 15.54], [2.79, 5.88, 15.79], [-4.69, 5.25, 16.63], [-1.98, 3.48, 16.88], [-2.67, 1.58, 17.05], [-1.19, 4.8, 17.56], [2.65, 5.88, 18.36], [-3.87, 2.06, 18.53], [-5.42, 4.26, 19.11], [-4.37, 2.97, 19.81], [2.97, 5.44, 20.37], [-3.02, 3.67, 20.58], [-0.38, 1.96, 20.82], [1.53, 6.21, 21.69], [-0.78, 4.53, 21.83], [-1.82, 2.75, 22.05], [-4.33, 5.06, 22.66], [-3.45, 3.58, 23.22], [0.08, 5.96, 23.98], [-1.28, 2.51, 24.16], [-2.64, 3.32, 24.81], [-0.06, 1.54, 25.36], [-2.19, 4.81, 25.4], [-3.55, 2.43, 25.98], [-0.27, 0.7, 37.99], [-7.48, 9.04, 38.3], [-6.13, 9.42, 36.06], [2.52, 5.62, 36.1], [-0.27, 0.7, 34.07], [-7.48, 9.04, 34.09], [-6.14, 9.42, 32.07], [2.5, 5.62, 32.06], [-0.28, 0.68, 30.12], [-7.51, 9.04, 30.01], [-6.13, 9.4, 28.14], [2.55, 5.6, 27.79], [-8.2, 6.76, 37.99], [-8.92, 4.49, 38.3], [-7.57, 4.87, 36.06], [-9.55, 6.38, 36.1], [-8.2, 6.76, 34.07], [-8.92, 4.49, 34.09], [-7.57, 4.87, 32.07], [-9.56, 6.38, 32.07], [-8.21, 6.76, 30.08], [-8.9, 4.48, 30.01], [-7.54, 4.89, 27.96], [-9.58, 6.33, 28.04], [1.17, 5.25, 37.99], [0.45, 2.97, 38.3], [1.8, 3.35, 36.06], [-0.18, 4.87, 36.1], [1.17, 5.25, 34.07], [0.45, 2.97, 34.09], [1.79, 3.35, 32.05], [-0.18, 4.87, 32.05], [1.17, 5.25, 30.01], [0.45, 2.97, 30.03], [1.73, 3.33, 27.97], [-0.24, 4.86, 27.93], [-4.24, 3.73, 37.99], [-0.82, 6.76, 38.3], [-3.6, 1.83, 36.06], [-5.59, 3.35, 36.1], [-4.24, 3.73, 34.07], [-0.82, 6.76, 34.09], [-3.6, 1.83, 32.06], [-5.59, 3.35, 32.06], [-4.23, 3.72, 30.09], [-0.78, 6.77, 30.01], [-3.54, 1.83, 27.88], [-5.57, 3.37, 27.95], [-1.53, 4.49, 37.99], [-2.25, 2.21, 38.3], [-0.9, 2.59, 36.06], [-2.89, 4.11, 36.1], [-1.54, 4.49, 34.07], [-2.25, 2.21, 34.09], [-0.91, 2.59, 32.07], [-2.88, 4.11, 32.07], [-1.53, 4.49, 30.1], [-2.27, 2.21, 30.01], [-0.92, 2.56, 28.16], [-2.87, 4.18, 27.95], [-2.8, 8.28, 37.99], [-3.52, 6.01, 38.3], [-2.17, 6.38, 36.06], [-4.15, 7.9, 36.1], [-2.8, 8.28, 34.07], [-3.52, 6.01, 34.09], [-2.15, 6.39, 32.08], [-4.14, 7.91, 32.07], [-2.8, 8.3, 30.08], [-3.5, 6.01, 30.09], [-2.16, 6.43, 28.17], [-4.14, 7.86, 27.81], [-5.5, 7.52, 37.99], [-6.22, 5.25, 38.3], [-4.87, 5.62, 36.06], [-6.85, 7.14, 36.1], [-5.5, 7.52, 34.07], [-6.22, 5.25, 34.09], [-4.87, 5.62, 32.08], [-6.85, 7.15, 32.07], [-5.49, 7.53, 30.11], [-6.24, 5.25, 30.04], [-4.83, 5.62, 28.21], [-6.82, 7.16, 28.06]], "largest_force_eV_per_A": 0.055}, "notes_on_the_results": {"warnings": ["The Fermi level has reached r²SCAN's own conduction band, whose carriers hold it back, so the barriers are less sure. The edges are read just behind the relaxed atoms."]}, "run_times": ["structure search with the learned potential PET-MAD and D3 (216 atoms): 378 s on 16 vCPUs (AMD EPYC).", "r²SCAN+rVV10 potentials and edges of a bulk crystal in our DFT code (22 atoms): 8 s on 16 vCPUs (AMD EPYC).", "HSE06 band edges of a bulk crystal in our DFT code (22 atoms): 21 s on 16 vCPUs (Intel Xeon).", "r²SCAN+rVV10 relaxation of a slab in our DFT code, 3 runs (84 to 216 atoms): 75 to 1,667 s each on 16 vCPUs (Intel Xeon).", "r²SCAN+rVV10 single point of a slab in our DFT code (216 atoms): 501 s on 60 vCPUs (Intel Xeon).", "r²SCAN+rVV10 single point of a slab in our DFT code, 2 runs (84 to 132 atoms): 248 to 262 s each on 16 vCPUs (Intel Xeon)."]}